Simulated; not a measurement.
{"property": "binding of a point defect to a dislocation", "host": "Al", "host_structure": "fcc", "dislocation": "1/2⟨110⟩ edge dislocation", "burgers_vector": "1/2⟨110⟩, 2.84 Å long", "line": "⟨112⟩", "glide_plane": "{111}", "defect": "In in place of Al", "series": ["Substitutes for Al, and its vacancy, at the 1/2⟨110⟩ edge dislocation in Al, by defect", "In in place of Al at the dislocations of Al, by dislocation", "Substitutional In at the 1/2⟨110⟩ edge dislocation in fcc elements, by host"], "definition": "The defect's energy in the perfect crystal less that at its best place found at the core, each over the same cell without it, so that a positive value means attraction. The defect is defined by the atoms added and removed, and may take any shape.", "cell": "A periodic cell of 744 atoms, 9.8 Å long along the line, has two straight dislocations of opposite sign. Each lies 25 Å from the nearest other, and the cell was strained to cancel its mean normal stresses across the line, which leaves shear stresses of up to 0.4 GPa. Like dislocations repeat every 44 Å on a glide plane, which makes a split or spread core narrower than a lone one. One dislocation takes the defect.", "method": "Plane-wave PAW DFT in our DFT code, at 0 K, with no vibrations or spin–orbit coupling. Every run has a cutoff of 330 eV (the middle of its fade, and below the program's default for many elements) and Gaussian smearing of 0.25 eV. PBEsol relaxed the structures, at its own lattice. The values in r²SCAN and RPBE are single points on those, scaled to each one's own volume. Each supercell's energy follows our DFT code's search for lower electronic states, magnetic ones included. The reference is a perfect supercell of 288 atoms with the same length along the line. Forces are under 0.02 eV/Å, with the atoms over 11 Å across the line from the defect held, on a 1×1×2 k-mesh that is shifted by a quarter step. Half-shifted meshes of 2×2×7 and 3×3×7 in the two cells, run from the same moments with no new search, change PBEsol's binding by -0.02 eV, which is added to each method's value. They also decide between places within 0.08 eV.", "search": "At the core the learned potential PET-MAD made 45 relaxations, from unlike sites and from random leaps. DFT relaxed 6 structures: the lowest of those and some sites picked for their strain or bonding. The perfect crystal was searched likewise, with 1 in DFT.", "known_errors": "This kind of calculation narrowly missed its check against measurements. r²SCAN gave 9 of 13 bindings within a factor of 1.5 (median error 18%), while H in Al, N in Fe, O in Ta and Ag in Al were 36 to 70% too weak. Differences between like cases had 13 of 16 signs right, but a median error of 53%, where 50% was allowed. That covers only the hosts Al, Fe, Ni, Cu, Ag, Ta and W. In a test with embedded-atom potentials, this cell bound a vacancy 16% more strongly in Al and 26% more strongly in Cu than a cell over twice as wide. In 5 DFT repeats, a line at least half as long again changed the binding by 0.015 eV (3%) on average. In 11 random cases, a search twice as wide and from another seed changed none by over 0.03 eV (3%). On nine bindings in Al, Cu, Mo and W, eight of them in smaller cells, r²SCAN in VASP differed by 0.012 eV (2%) on average, and by at most 0.035 eV (9%). On 27 in Al, Nb and Ta it differed by 0.029 eV (4%) on average, and most for Fe, whose moments differed too: by 0.12 eV (14%) in Ta, and by 0.23 eV in Nb, where our DFT code found no binding. In 58 tests of r²SCAN, PBEsol and RPBE on small cells, these settings gave forces within 0.5% of those at 600 eV with the default cores.", "binding_energy_eV": {"PBEsol": 0.36, "r²SCAN": 0.43, "RPBE": 0.41}, "agreement": "All find attraction. They span 0.07 eV, or 18% of their mean size.", "by_place": {"about": "PBEsol's binding at each unlike place that it relaxed, on the relaxations' mesh, plus the finer meshes' change of the best place's binding. So the other rows can be 0.1 eV off.", "columns": ["x from the core's middle (Å)", "y", "the clean site's volume (% over the crystal's)", "nearest atoms", "binding (eV)"], "rows": [[-0.9, 1.4, 7.5, "12 Al at 2.82–3.30 Å", 0.36], [2.2, 1.4, 7.9, "13 Al at 2.83–3.52 Å", 0.35], [-2.5, 1.4, 8.0, "13 Al at 2.83–3.49 Å", 0.35], [3.4, -12.7, 0.0, "12 Al at 2.90–2.93 Å", -0.01, "between the dislocations"], [4.6, -0.9, -1.9, "11 Al at 2.76–3.02 Å", -0.09], [3.3, -3.4, -2.4, "12 Al at 2.79–3.02 Å", -0.12]]}, "structures_in_PBEsol": {"about": "Of the main states. Atoms are given in Å from the guest, with z along the line, and at the core y normal to {111}. The crystal's nearest neighbours are 2.84 Å apart. A Löwdin charge depends on its basis, and suits only a comparison of the two places.", "clean_core": {"atoms_unlike_the_crystal's_by_common_neighbour_analysis_in_4.92_ang_of_line": {"hcp": 7, "other": 8}}, "at_the_core": {"ang_from_the_core's_middle": 1.6, "side": "away from the extra half-plane (stretched)", "clean_site's_Voronoi_volume_percent_over_the_crystal's": 7.5, "nearest_atoms": "12 Al at 2.82–3.30 Å", "ang_off_its_site": 0.08, "host_atoms_that_moved_over_0.3_bonds": 0, "Lowdin_charge_e": -0.07, "moment_added_to_the_cell_muB": 0.0, "atoms": ["In 0.00 0.00 0.00", "Al 0.15 -2.50 -1.28", "Al -1.62 2.28 0.68", "Al 1.70 2.24 0.71", "Al 0.03 2.22 -1.88", "Al -1.20 -2.46 1.24", "Al -1.68 -0.02 2.49", "Al 1.76 -0.01 -2.48", "Al 1.70 -0.03 2.56", "Al 1.48 -2.44 1.20", "Al -1.77 0.00 -2.57", "Al -3.28 0.04 -0.12", "Al 3.30 -0.02 -0.01", "Al -2.51 -2.38 -1.19", "Al 0.03 2.17 3.12", "Al 2.80 -2.42 -1.24", "Al -3.06 2.32 -1.82"]}, "in_the_perfect_crystal": {"nearest_atoms": "12 Al at 2.91–2.92 Å", "ang_off_its_site": 0.0, "host_atoms_that_moved_over_0.3_bonds": 0, "Lowdin_charge_e": -0.09, "moment_added_to_the_cell_muB": 0.0, "atoms": ["In 0.00 0.00 0.00", "Al -1.46 0.00 -2.51", "Al 1.46 0.00 2.51", "Al 1.46 0.00 -2.52", "Al -1.46 0.00 2.52", "Al -1.46 2.38 0.84", "Al 1.46 -2.38 -0.84", "Al 1.46 2.38 0.84", "Al -1.46 -2.38 -0.84", "Al 0.00 2.38 -1.68", "Al 0.00 -2.38 1.68", "Al 2.92 0.00 0.00", "Al -2.92 0.00 0.00", "Al 0.00 2.32 3.27", "Al 0.00 -2.32 -3.27", "Al -2.84 2.32 -1.64", "Al 2.84 -2.32 1.64", "Al 2.84 2.32 -1.64", "Al -2.84 -2.32 1.64"]}}, "run_times": ["PBEsol relaxation of the host alone in the dipole's cell, with a search for lower electronic states, in our DFT code (744 atoms): 41 s on one H100.", "a search of a defect's sites and shapes, with the learned potential PET-MAD, 2 runs (288 to 744 atoms): 120 to 171 s each on 16 vCPUs (AMD EPYC, Intel Xeon).", "PBEsol relaxation of the defect in the dipole's cell, with a search for lower electronic states, in our DFT code, 6 runs (744 atoms): 39 to 48 s each on one H200.", "PBEsol single point of the host alone in the dipole's cell, on a finer mesh, in our DFT code (744 atoms): 31 s on one H100.", "PBEsol single point of the defect in the dipole's cell, on a finer mesh, in our DFT code, 3 runs (744 atoms): 28 to 32 s each on one H200.", "r²SCAN single point of the defect in the dipole's cell, with a search for lower electronic states, in our DFT code (744 atoms): 44 s on one H200.", "r²SCAN single point of the host alone in the dipole's cell, with a search for lower electronic states, in our DFT code (744 atoms): 47 s on one H100.", "RPBE single point of the defect in the dipole's cell, with a search for lower electronic states, in our DFT code (744 atoms): 32 s on one H200.", "RPBE single point of the host alone in the dipole's cell, with a search for lower electronic states, in our DFT code (744 atoms): 30 s on one H200.", "PBEsol relaxation of the host alone in the perfect supercell, with a search for lower electronic states, in our DFT code (288 atoms): 209 s on 8 vCPUs (AMD EPYC).", "PBEsol relaxation of the defect in the perfect supercell, with a search for lower electronic states, in our DFT code (288 atoms): 427 s on 8 vCPUs (AMD EPYC).", "PBEsol single point of the host alone in the perfect supercell, on a finer mesh, in our DFT code (288 atoms): 161 s on 32 vCPUs (AMD EPYC).", "PBEsol single point of the defect in the perfect supercell, on a finer mesh, in our DFT code (288 atoms): 388 s on 32 vCPUs (Intel Xeon).", "r²SCAN single point of the defect in the perfect supercell, with a search for lower electronic states, in our DFT code (288 atoms): 695 s on 8 vCPUs (AMD EPYC).", "r²SCAN single point of the host alone in the perfect supercell, with a search for lower electronic states, in our DFT code (288 atoms): 309 s on 8 vCPUs (AMD EPYC).", "RPBE single point of the defect in the perfect supercell, with a search for lower electronic states, in our DFT code (288 atoms): 494 s on 8 vCPUs (AMD EPYC).", "RPBE single point of the host alone in the perfect supercell, with a search for lower electronic states, in our DFT code (288 atoms): 231 s on 8 vCPUs (AMD EPYC)."]}